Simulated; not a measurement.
{"formula": "Zr5Al3S", "space_group": "P6_3/mcm", "property": "plasma frequency and Fermi velocity", "method": {"name": "r²SCAN", "program": "The DFT code and BoltzTraP2 26.3.1", "known_error": "In our tests on 28 metals, its plasma frequencies missed the measured ones by 13% in the median and were mostly too high, most of all in the magnets Fe and FeSn, at 1.7 and 2.6 times the measured."}, "notes": ["BoltzTraP2 interpolated the bands from 360 irreducible k-points. The sums over the Fermi surface are at 300 K, without spin–orbit coupling. The plasma frequency is Drude's, unscreened. All electrons are taken to have one mean free path λ, which isn't calculated. Correlations that make electrons heavier are left out.", "These are the figures of the magnetic order that is given, and can change much with that order."], "caution": "The crystal's structure or ground state is in some doubt; see the notes after the results.", "structure": {"cell": {"a": 8.302, "c": 5.976}, "sites": [["Zr", "4d", "1/3", "2/3", 0], ["Zr", "6g", 0.2519, 0, 0.25], ["Al", "6g", 0.6005, 0, 0.25], ["S", "2b", 0, 0, 0]], "relaxed_in": "r²SCAN", "starting_structure": "a guess, made by putting other elements into another crystal's structure, and relaxing or resizing it with learned potentials"}, "values": {"plasma_frequency_eV": 2.36, "rms_fermi_velocity_1e5_m_per_s": 2.67, "resistivity_times_mean_free_path_1e-16_ohm_m2": 25.2, "lowest_plasma_frequency_eV": 2.16, "highest_plasma_frequency_eV": 2.71, "resistivity_times_mean_free_path_along_best_axis_1e-16_ohm_m2": 18.5, "resistivity_times_mean_free_path_along_worst_axis_1e-16_ohm_m2": 30.8, "spin_polarisation_of_current_percent": 6}, "ground_state": {"method": "r²SCAN", "program": "dft", "energy_above_hull_meV_per_atom": 19, "magnetic_order": "ferromagnetic", "kind_of_order_is_decided_in_this_method": false}, "notes_on_the_results": {"notes": ["The plasma frequency is 2.16 eV in the ab plane and 2.71 along c, with a root mean square of 2.36.", "The resistivity times λ is 30.8 × 10⁻¹⁶ Ω m² in the ab plane and 18.5 along c, with a harmonic mean of 25.2.", "The mean plasma frequency is 1.72 eV for the majority spin and 1.62 eV for the minority spin, which add in squares. In these sums the two spins have 0.31 and 0.28 states per eV and atom, with root-mean-square velocities of 2.71 and 2.64 × 10⁵ m/s. With one relaxation time, the current's spin polarisation is 6%, in favour of the majority spin.", "The remaining notes are on the crystal's structure and ground state.", "The magnetic order is undecided, since the lowest states are too close to rank with confidence. DFT often gives a metal weak moments that the real one lacks, so this one's may not be real."]}, "run_times": {"this_property": ["r²SCAN single point with band energies, 7 runs (18 atoms, 324 k-points, spin-polarised): from 27 s (bands at 35 k-points) to 58 s (bands at 320 k-points) on 16 vCPUs (AMD EPYC), summing to 5.3 min.", "BoltzTraP2, band interpolation and Boltzmann transport, 4 runs (18 atoms, 20 bands): from 4 s (60 irreducible k-points) to 6 s (360 irreducible k-points) on 4 vCPUs (Intel Xeon), summing to 20 s.", "Together these used 87 vCPU-minutes."]}}